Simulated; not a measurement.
{"property": "cleavage with guests", "host": "Al", "host_structure": "fcc", "plane": "(1 1 1)", "guest": "Se on Al sites", "coverage": "3.63 per nm², which is 1 in 4 of the plane's own cells", "series": ["The cleavage of fcc Al on (1 1 1), with guests on Al sites, 1 in 4 cells", "The cleavage of fcc Al on (1 1 1), with Se on Al sites"], "definition": "The guests lie in an ordered sheet at the cut. The work of separation is the energy to part the crystal at a cut, per unit area, and so is the sum of the two new faces' energies. The rigid one moves the two sides apart with no atom relaxed, and the traction is its slope with the opening. The relaxed work's change for each guest is the guest's energy on the new face less that in the crystal, which is the segregation energy in Rice and Wang's theory of embrittlement. A negative one weakens the crystal. The number of guests is fixed, as in a fast fracture, and every cell is neutral. The relaxed work takes them from their lowest form in the crystal to their lowest on a face, and the rigid one parts the crystal as it has relaxed around them. The rigid values are those of one cut. The cut one layer further along, or one that leaves the guests on the other half, can be weaker. Other defects of the same atoms in the crystal, such as an interstitial guest beside a vacancy, weren't searched, and may be lower. The z axis is the plane's normal, so a slab's upper face is (1 1 1).", "method": "r²SCAN in VASP 6.6.1 (a patched build), on 28 sites that are 16.1 Å thick, in a cell of 5.64 × 5.64 Å at 60°, with about 12.5 Å of vacuum once they're apart. The learned potential PET-MAD ranked the plane's cuts, of which r²SCAN's lowest was taken, and searched the clean faces for a reconstruction in this cell. It then relaxed the guest from the faces' outermost Al sites, and from each sort of Al site in the crystal, in 22 relaxations. r²SCAN relaxed the lowest forms, and every value and structure here is DFT's. In the crystal the plane's lattice and the cell's lean were held, and its height relaxed on the coarser mesh, so the traction at no opening isn't quite zero. The guest was given no moment of its own in its relaxations. Proposed forms in which a layer peels off, or a whole dense plane of a clean face slides onto other sites, were left out, since in a metastable crystal they begin another phase. The slab's middle, with 4 of its atoms, was held as in the crystal. The rest was relaxed on 48 k-points, and the energy is on 121 k-points, with Methfessel–Paxton smearing of 0.4 eV and, where its faces differ, a dipole correction. A relaxation had that only if the slab has a gap and its two vacuum levels differ by over 1 eV. The closed cell has the same points in the plane, and its cut was opened by lengthening its third vector, with fewer points along that as it opens, which can move the curve's tail by up to 3% of the work. All values are from plane waves to 600 eV and the PAW datasets Al and Se_GW. Stresses were corrected for the basis's Pulay stress. The clean cells were run without spin. PBEsol, RPBE and r²SCAN+rVV10 repeated the key energies, and the traction at r²SCAN's peak, as single points on its structures, strained to their own lattices, but for r²SCAN+rVV10, which is on r²SCAN's. The other functionals had the starting moments of r²SCAN's magnetic states, and tried no others. Bader's charges are from critic2. Neighbours are listed out to 3.44 Å, or to 1.22 times the nearest one's distance if that is more, and gaps are those on the k-mesh. There is no spin–orbit coupling, zero-point motion or temperature.", "known_errors": "On the cases calculated so far, the main method missed its check against published measurements, most of them taken from abstracts or at second hand: against solutes' measured enthalpies of segregation to elements' surfaces, the sign was right in 63 of 69. The size was off by 85% (0.33 eV) at the median of 30, and typically 1.7 times the measured one, and the order was right in 87% of the pairs whose measurements differ by over 30%. In a few tests, a finer k-mesh, a thicker slab or single points in a second code, our DFT code, moved a guest's change in the relaxed work by about 0.01 eV, or under 1% of its cell's work. A harder search of 9 random cases moved none by over 0.01 eV. Those forms are included, but a face, or a guest on a site, may have a lower one too. The changes in the rigid work and the traction depend far more on the guest's form, and on how it lies to the cut: with N in AlN, two equally low forms give the first as 0.0 and −1.0 eV. ", "change_in_the_relaxed_work_eV_per_guest": {"r2SCAN": -2.07, "PBEsol": -1.47, "RPBE": -1.7, "r2SCAN+rVV10": -2.02}, "agreement_on_that_change": "The methods agree on the sign. They span 0.6 eV, or 33% of their mean size.", "change_in_the_relaxed_work_percent": {"r2SCAN": -63.9, "PBEsol": -43.1, "RPBE": -62.8, "r2SCAN+rVV10": -53.4}, "change_in_the_rigid_work_eV_per_guest": {"r2SCAN": -1.13, "PBEsol": -0.89, "RPBE": -0.94, "r2SCAN+rVV10": -1.11}, "change_in_the_peak_traction_percent": {"r2SCAN": -39.9, "PBEsol": -24.1, "RPBE": -30.5, "r2SCAN+rVV10": -37.8}, "agreement_on_the_traction's_change": "The methods agree on the sign. They span 15.8 percentage points, or 48% of their mean size.", "relaxed_work_of_separation_J_per_m2": {"with_guests": {"r2SCAN": 0.683, "PBEsol": 1.112, "RPBE": 0.563, "r2SCAN+rVV10": 1.028}, "clean": {"r2SCAN": 1.89, "PBEsol": 1.954, "RPBE": 1.514, "r2SCAN+rVV10": 2.2}}, "peak_traction_GPa": {"with_guests": {"r2SCAN": 8.19, "PBEsol": 9.22, "RPBE": 7.51, "r2SCAN+rVV10": 8.71}, "clean": {"r2SCAN": 13.6, "PBEsol": 12.1, "RPBE": 10.8, "r2SCAN+rVV10": 14.0}}, "cut": {"bonds_broken_in_the_cell": "12 Al–Al of 2.82 Å", "outermost_atoms": "4 Al on both faces", "gap_between_its_atomic_planes_ang": 2.3}, "perfect_crystal_r2SCAN": {"space_group": "Fm-3m (225)", "conventional_cell_to_which_the_indices_refer": {"a_ang": 3.988}, "atoms": [{"element": "Al", "neighbours_ang": "12 Al at 2.820", "bader_charge_e": 0.0}]}, "guest_in_the_crystal_r2SCAN": {"distance_from_the_cut's_middle_ang": 1.22, "neighbours_ang": "1 Al at 2.456, 2 Al at 2.597, 2 Al at 2.682, 2 Al at 3.100, 1 Al at 3.184, 2 Al at 3.201, 2 Al at 3.409", "bader_charge_e": -1.68, "expansion_along_the_normal_on_the_coarser_mesh_ang": 0.27, "that_on_the_finer_mesh_estimated_from_its_remaining_stress_ang": 0.35, "starts_on_the_coarser_mesh": [{"start": "one of the search's", "energy_eV": 0.14, "distance_from_the_cut's_middle_ang": 1.19, "neighbours_ang": "6 Al at 2.820, 6 Al at 2.893"}, {"start": "one of the search's", "ended": "as the one given"}], "structure": {"cell_ang": [[5.64, 0.0, 0.0], [2.82, 4.884, 0.0], [-2.82, -1.628, 16.383]], "atoms_ang": ["Al 1.299 0.860 1.194", "Al 2.726 1.618 3.547", "Al 4.162 2.404 5.854", "Al 5.610 3.194 8.151", "Al 7.056 4.022 10.448", "Al 8.476 4.797 12.744", "Al 2.682 3.268 1.240", "Al 4.141 4.065 3.551", "Al 5.572 4.847 5.851", "Al 7.023 5.630 8.146", "Al 8.451 6.450 10.437", "Al 9.904 7.252 12.681", "Al 11.471 8.504 15.194", "Al 4.118 0.801 1.261", "Al 5.562 1.605 3.568", "Al 6.983 2.401 5.854", "Al 8.433 3.195 8.155", "Al 9.880 4.000 10.458", "Al 11.331 4.787 12.765", "Al 12.753 5.713 15.125", "Al 5.531 3.264 1.324", "Al 6.977 4.067 3.557", "Al 8.386 4.843 5.859", "Al 9.843 5.637 8.151", "Al 11.292 6.449 10.454", "Al 12.757 7.270 12.811", "Al 14.054 8.219 15.263", "Se 10.243 6.377 15.194"]}}, "guest_on_a_face_r2SCAN": {"face": "upper", "height_over_the_host's_outermost_atom_ang": 1.13, "neighbours_ang": "1 Al at 2.439, 1 Al at 2.525, 1 Al at 2.567", "bader_charge_e": -1.45, "work_function_eV": {"upper_face": 4.58, "lower_face": 4.06}, "starts_on_the_coarser_mesh": [{"start": "one of the search's", "ended": "as the one given"}], "structure": {"cell_ang": [[5.64, 0.0, 0.0], [2.82, 4.884, 0.0], [0.0, 0.0, 26.3]], "atoms_ang": ["Al 1.401 0.815 6.212", "Al 2.810 1.633 8.529", "Al 4.228 2.445 10.842", "Al 5.640 3.256 13.158", "Al 7.057 4.078 15.489", "Al 8.452 4.871 17.797", "Al 2.810 3.257 6.200", "Al 4.221 4.070 8.527", "Al 5.636 4.887 10.838", "Al 7.050 5.699 13.158", "Al 8.449 6.508 15.456", "Al 9.854 7.318 17.712", "Al 11.071 7.992 20.062", "Al 4.220 0.816 6.204", "Al 5.631 1.631 8.531", "Al 7.048 2.447 10.835", "Al 8.460 3.256 13.158", "Al 9.880 4.074 15.470", "Al 11.240 4.881 17.775", "Al 12.954 5.784 20.096", "Al 5.631 3.258 6.204", "Al 7.042 4.068 8.525", "Al 8.457 4.890 10.839", "Al 9.870 5.699 13.158", "Al 11.285 6.527 15.473", "Al 12.680 7.299 17.812", "Al 13.630 8.811 20.260", "Se 9.167 7.000 21.391"]}}, "clean_slab_r2SCAN": {"work_function_eV": 4.08, "largest_move_from_the_crystal's_sites_ang": 0.04}, "rigid_opening_with_guests_r2SCAN": {"columns": ["opening_ang", "energy_J_per_m2", "traction_GPa"], "rows": ["0 | 0.0 | -0.87", "0.25 | 0.089 | 6.6", "0.45 | 0.241 | 8.13", "0.5 | 0.281 | 8.19", "0.65 | 0.401 | 7.88", "0.9 | 0.583 | 6.74", "1.4 | 0.854 | 4.22", "2.2 | 1.086 | 1.86", "apart | 1.237 | –"]}, "rigid_opening_clean_r2SCAN": {"columns": ["opening_ang", "energy_J_per_m2", "traction_GPa"], "rows": ["0 | 0.0 | 0.33", "0.25 | 0.172 | 11.3", "0.45 | 0.427 | 13.6", "0.65 | 0.695 | 12.9", "0.9 | 0.986 | 10.3", "1.4 | 1.387 | 5.84", "2.2 | 1.692 | 2.41", "apart | 1.893 | –"]}, "run_times": ["r²SCAN relaxation of the crystal, in VASP (1 atoms): 97 s on 16 vCPUs (AMD EPYC).", "a search of cuts and their faces on the learned potential PET-MAD (7 atoms): 77 s on 16 vCPUs (AMD EPYC).", "r²SCAN relaxation of a slab, in VASP (7 atoms): 46 s on 16 vCPUs (AMD EPYC).", "r²SCAN relaxation of a slab, from a shake, in VASP (7 atoms): 198 s on 16 vCPUs (AMD EPYC).", "a search of faces in a wider cell on the learned potential PET-MAD (28 atoms): 206 s on 16 vCPUs (AMD EPYC).", "r²SCAN relaxation of a slab, in VASP, 2 runs (28 atoms): 111 to 634 s each on 32 vCPUs (AMD EPYC).", "r²SCAN relaxation of a slab, from a shake, in VASP (28 atoms): 769 s on 32 vCPUs (AMD EPYC).", "a search of a guest's sites on the learned potential PET-MAD (28 atoms): 119 s on 16 vCPUs (AMD EPYC).", "r²SCAN single point of the closed cell, in VASP, 3 runs (28 atoms): 97 to 674 s each on 32 vCPUs (AMD EPYC, Intel Xeon).", "r²SCAN single point of a slab, in VASP, 4 runs (28 atoms): 180 to 674 s each on 32 vCPUs (AMD EPYC, Intel Xeon).", "r²SCAN single point of a partly opened cut, in VASP, 13 runs (28 atoms): 197 to 2,504 s each on 32 vCPUs (AMD EPYC, Intel Xeon).", "PBEsol relaxation of the crystal, in VASP (1 atoms): 20 s on 16 vCPUs (AMD EPYC).", "PBEsol single point of the closed cell, in VASP, 2 runs (28 atoms): 165 to 177 s each on 32 vCPUs (AMD EPYC, Intel Xeon).", "PBEsol single point of a slab, in VASP, 4 runs (28 atoms): 73 to 368 s each on 32 vCPUs (AMD EPYC, Intel Xeon).", "PBEsol single point of a partly opened cut, in VASP, 2 runs (28 atoms): 100 to 622 s each on 32 vCPUs (AMD EPYC).", "RPBE relaxation of the crystal, in VASP (1 atoms): 23 s on 16 vCPUs (AMD EPYC).", "RPBE single point of the closed cell, in VASP, 2 runs (28 atoms): 101 to 240 s each on 32 vCPUs (AMD EPYC).", "RPBE single point of a slab, in VASP, 4 runs (28 atoms): 60 to 303 s each on 32 vCPUs (AMD EPYC, Intel Xeon).", "RPBE single point of a partly opened cut, in VASP, 2 runs (28 atoms): 137 to 668 s each on 32 vCPUs (AMD EPYC).", "r²SCAN+rVV10 single point of the closed cell, in VASP, 2 runs (28 atoms): 144 to 540 s each on 32 vCPUs (Intel Xeon).", "r²SCAN+rVV10 single point of a slab, in VASP, 4 runs (28 atoms): 183 to 1,054 s each on 32 vCPUs (AMD EPYC).", "r²SCAN+rVV10 single point of a partly opened cut, in VASP, 2 runs (28 atoms): 382 to 1,344 s each on 32 vCPUs (AMD EPYC).", "r²SCAN relaxation of the crystal with its guest, in VASP, 2 runs (28 atoms): 174 to 2,768 s each on 32 vCPUs (AMD EPYC)."]}